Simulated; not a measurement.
{"formula": "Sc2AgZn3", "space_group": "Pmm2", "property": "plasma frequency and Fermi velocity", "method": {"name": "r²SCAN", "program": "The DFT code and BoltzTraP2 26.3.1", "known_error": "In our tests on 28 metals, its plasma frequencies missed the measured ones by 13% in the median and were mostly too high, most of all in the magnets Fe and FeSn, at 1.7 and 2.6 times the measured."}, "notes": ["BoltzTraP2 interpolated the bands from 2145 irreducible k-points. The sums over the Fermi surface are at 300 K, without spin–orbit coupling. The plasma frequency is Drude's, unscreened. All electrons are taken to have one mean free path λ, which isn't calculated. Correlations that make electrons heavier are left out."], "structure": {"cell": {"a": 3.165, "b": 4.378, "c": 7.653}, "sites": [["Sc", "1a", 0, 0, 0], ["Sc", "1b", 0, 0.5, 0.5036], ["Ag", "1c", 0.5, 0, 0.3365], ["Zn", "1c", 0.5, 0, 0.6752], ["Zn", "1d", 0.5, 0.5, 0.1598], ["Zn", "1d", 0.5, 0.5, 0.8343]], "relaxed_in": "r²SCAN", "starting_structure": "a guess, made by putting other elements into a known structure and scaling its cell"}, "values": {"plasma_frequency_eV": 4.59, "rms_fermi_velocity_1e5_m_per_s": 4.92, "resistivity_times_mean_free_path_1e-16_ohm_m2": 12.5, "lowest_plasma_frequency_eV": 3.56, "highest_plasma_frequency_eV": 5.89, "resistivity_times_mean_free_path_along_best_axis_1e-16_ohm_m2": 8.22, "resistivity_times_mean_free_path_along_worst_axis_1e-16_ohm_m2": 21.0}, "ground_state": {"method": "r²SCAN", "program": "dft", "energy_above_hull_meV_per_atom": 38, "magnetic_order": "none"}, "notes_on_the_results": {"notes": ["The plasma frequency is 5.89 eV along a, 3.98 along b and 3.56 along c, with a root mean square of 4.59. On their own k-mesh, these sums have 0.59 states per eV and atom at the Fermi level.", "The resistivity times λ is 8.22 × 10⁻¹⁶ Ω m² along a, 14.1 along b and 21.0 along c, with a harmonic mean of 12.5."]}, "run_times": {"this_property": ["r²SCAN single point with band energies (6 atoms, 420 k-points, bands at 135 k-points): 20 s on 4 vCPUs (Intel Xeon).", "r²SCAN single point with band energies, 6 runs (6 atoms, 420 k-points): from 6 s (bands at 324 k-points) to 20 s (bands at 2,145 k-points) on 16 vCPUs, summing to 80 s.", "BoltzTraP2, band interpolation and Boltzmann transport, 4 runs (6 atoms, 6 bands): from 5 s (135 irreducible k-points) to 29 s (2,145 irreducible k-points) on 4 vCPUs (AMD EPYC), summing to 49 s.", "Together these used 26 vCPU-minutes."]}}